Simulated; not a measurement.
{"series": "Adsorption of H2O on fluorinated crystalline oxides, beyond DFT", "what_changes": "the oxide", "about": "These values are gathered from the members' own records, and the series may have further members that aren't given here. A pair of members is compared in the methods that have both. The methods disagree on it if two put it in opposite orders, each by more than any stated margin, and it's otherwise too close to tell if one is within that margin. Signs are counted likewise. A percentage is null where the mean size is within the margin. Agreement between methods doesn't show that they're right.", "quantities": [{"quantity": "adsorption energy, in eV", "methods_and_checks": ["Plane-wave PAW DFT, with one adsorbate in a periodic slab's cell. A learned potential proposed the poses, r²SCAN+rVV10 relaxed the best, and the other functionals took its lowest structure, which they relaxed again on metals and left as it was elsewhere, so another form may be lower in them. Each value is for the lowest structure found in which the adsorbate stays whole, counted from the clean slab and the free adsorbate, and is negative for binding. A member that reacted in every start, or in effect in its lowest structure, is missing. Reactions weren't searched for and no barrier was calculated, so a member with no remark on a lower product may be only metastable too. Members can also differ in their cell, as each one's coverage shows, and unlike surfaces in their slab's thickness and in how fully they're ended. The methods beyond DFT are single points on r²SCAN+rVV10's structures. The RPA takes the whole slab and PBEsol's orbitals, and rSE adds renormalised single excitations. A CCSD(T)-corrected value is RPA+rSE's on the slab, or failing that r²SCAN+rVV10's, plus CCSD(T)'s difference from it on a capped cluster."], "members": [{"member": "fluorinated α-Al₂O₃(0001), with 15.3 bridging F per nm²", "note": "0.7 per nm²; no bond to the surface; in r²SCAN+rVV10 its class is unchecked against measurements; in RPA+rSE its class is unchecked against measurements", "RPA+rSE": -0.13, "RPA": -0.09, "r²SCAN+rVV10": -0.16, "rev-vdW-DF2": -0.12, "RPBE-D3": -0.11, "HSE06-D3": -0.13, "ωB97M-V": -0.15}, {"member": "α-cristobalite SiO₂(101) with 4.9 F per nm²", "note": "0.6 per nm²; no bond to the surface; in r²SCAN+rVV10 its class is unchecked against measurements; in CCSD(T) its class is unchecked against measurements", "CCSD(T)-corrected": -0.28, "RPA+rSE": -0.31, "RPA": -0.23, "r²SCAN+rVV10": -0.35, "rev-vdW-DF2": -0.26, "RPBE-D3": -0.24, "HSE06-D3": -0.27, "ωB97M-V": -0.33}, {"member": "fluorinated anatase TiO₂(101), with 5.2 terminal F and 5.2 bridging F per nm²", "note": "0.9 per nm²; O bonded to the surface's Ti at 2.25 Å, hydrogen-bonded; in r²SCAN+rVV10 its class is unchecked against measurements; in RPA+rSE its class is unchecked against measurements", "RPA+rSE": -0.42, "RPA": -0.24, "r²SCAN+rVV10": -0.39, "rev-vdW-DF2": -0.26, "RPBE-D3": -0.21, "HSE06-D3": -0.21, "ωB97M-V": -0.31}, {"member": "fluorinated wurtzite ZnO(10-10), with 11.9 F per nm²", "note": "0.7 per nm²; O bonded to the surface's Zn at 2.03 Å, hydrogen-bonded; counted from a metastable form of the clean slab; in r²SCAN+rVV10 its class is unchecked against measurements; in RPA+rSE its class is unchecked against measurements", "RPA+rSE": -0.76, "RPA": -0.62, "r²SCAN+rVV10": -0.88, "rev-vdW-DF2": -0.7, "RPBE-D3": -0.66, "HSE06-D3": -0.73, "ωB97M-V": -0.75}, {"member": "fluorinated β-Ga₂O₃(010), with 2.9 terminal F and 8.7 bridging F per nm²", "note": "0.7 per nm²; O bonded to the surface's Ga at 1.95 Å, hydrogen-bonded; counted from a metastable form of the clean slab; in r²SCAN+rVV10 its class is unchecked against measurements; in RPA+rSE its class is unchecked against measurements", "RPA+rSE": -1.59, "RPA": -1.52, "r²SCAN+rVV10": -1.72, "rev-vdW-DF2": -1.48, "RPBE-D3": -1.25, "HSE06-D3": -1.58, "ωB97M-V": -1.61}, {"member": "fluorinated bixbyite Y₂O₃(111), with 3.1 bridging F per nm²", "note": "0.5 per nm²; O bonded to the surface's Y at 2.42 Å, hydrogen-bonded; in r²SCAN+rVV10 its class is unchecked against measurements; in RPA+rSE its class is unchecked against measurements", "RPA+rSE": -1.04, "RPA": -1.0, "r²SCAN+rVV10": -1.1, "rev-vdW-DF2": -1.01, "RPBE-D3": -0.94, "HSE06-D3": -1.12, "ωB97M-V": -1.07}, {"member": "fluorinated monoclinic ZrO₂(-111), with 18.0 F per nm²", "note": "0.8 per nm²; O bonded to the surface's Zr at 2.31 Å, hydrogen-bonded, with 1 Zr–F bond of the slab opened; counted from a metastable form of the clean slab; in r²SCAN+rVV10 its class is unchecked against measurements; in RPA+rSE its class is unchecked against measurements", "RPA+rSE": -1.04, "RPA": -1.02, "r²SCAN+rVV10": -1.11, "rev-vdW-DF2": -0.95, "RPBE-D3": -0.73, "HSE06-D3": -1.1, "ωB97M-V": -1.11}, {"member": "fluorinated bixbyite In₂O₃(111), with 3.4 bridging F per nm²", "note": "0.6 per nm²; O bonded to the surface's In at 2.25 Å, hydrogen-bonded; in r²SCAN+rVV10 its class is unchecked against measurements; in RPA+rSE its class is unchecked against measurements", "RPA+rSE": -1.12, "RPA": -1.03, "r²SCAN+rVV10": -1.23, "rev-vdW-DF2": -1.05, "RPBE-D3": -0.88, "HSE06-D3": -1.15, "ωB97M-V": -1.16}, {"member": "fluorinated monoclinic HfO₂(-111), with 18.3 F per nm²", "note": "0.8 per nm²; O bonded to the surface's Hf at 2.27 Å, hydrogen-bonded, with 1 Hf–F bond of the slab opened; counted from a metastable form of the clean slab; in r²SCAN+rVV10 its class is unchecked against measurements; in RPA+rSE its class is unchecked against measurements", "RPA+rSE": -1.11, "RPA": -1.07, "r²SCAN+rVV10": -1.18, "rev-vdW-DF2": -0.97, "RPBE-D3": -0.72, "HSE06-D3": -1.12, "ωB97M-V": -1.15}], "agreement": {"margin": 0.05, "all methods": {"on_each_member's_sign": {"agree": 9, "disagree": 0}, "on_each_pair's_order": {"agree": 29, "disagree": 3, "too_close_to_tell": 4}}, "RPA against RPA+rSE": {"on_each_member's_sign": {"agree": 9, "disagree": 0}, "on_each_pair's_order": {"agree": 30, "disagree": 0, "too_close_to_tell": 6}, "mean_difference": 0.0778, "mean_absolute_difference_as_percent_of_the_mean_size": 9.3, "mean_absolute_difference_in_changes_between_members_as_percent_of_their_mean_size": 10.9}, "r²SCAN+rVV10 against RPA+rSE": {"on_each_member's_sign": {"agree": 9, "disagree": 0}, "on_each_pair's_order": {"agree": 33, "disagree": 0, "too_close_to_tell": 3}, "mean_difference": -0.0667, "mean_absolute_difference_as_percent_of_the_mean_size": 8.8, "mean_absolute_difference_in_changes_between_members_as_percent_of_their_mean_size": 10.7}, "rev-vdW-DF2 against RPA+rSE": {"on_each_member's_sign": {"agree": 9, "disagree": 0}, "on_each_pair's_order": {"agree": 30, "disagree": 0, "too_close_to_tell": 6}, "mean_difference": 0.08, "mean_absolute_difference_as_percent_of_the_mean_size": 9.6, "mean_absolute_difference_in_changes_between_members_as_percent_of_their_mean_size": 10.9}, "RPBE-D3 against RPA+rSE": {"on_each_member's_sign": {"agree": 9, "disagree": 0}, "on_each_pair's_order": {"agree": 30, "disagree": 2, "too_close_to_tell": 4}, "mean_difference": 0.198, "mean_absolute_difference_as_percent_of_the_mean_size": 23.7, "mean_absolute_difference_in_changes_between_members_as_percent_of_their_mean_size": 28.7}, "HSE06-D3 against RPA+rSE": {"on_each_member's_sign": {"agree": 9, "disagree": 0}, "on_each_pair's_order": {"agree": 29, "disagree": 1, "too_close_to_tell": 6}, "mean_difference": 0.0122, "mean_absolute_difference_as_percent_of_the_mean_size": 6.2, "mean_absolute_difference_in_changes_between_members_as_percent_of_their_mean_size": 16.1}, "ωB97M-V against RPA+rSE": {"on_each_member's_sign": {"agree": 9, "disagree": 0}, "on_each_pair's_order": {"agree": 31, "disagree": 0, "too_close_to_tell": 5}, "mean_difference": -0.0133, "mean_absolute_difference_as_percent_of_the_mean_size": 4.8, "mean_absolute_difference_in_changes_between_members_as_percent_of_their_mean_size": 9.3}}}]}